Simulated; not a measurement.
{"formula": "Ca5NbN5", "space_group": "Pbcm", "property": "orbital make-up of the electronic states", "method": {"name": "r²SCAN, with Löwdin's projections of the states", "program": "our DFT code", "known_error": "In our tests on 61 crystals, our DFT code and VASP agreed within 0.05 eV on a centre and 1 point on a share nine times in ten, but another choice of orbitals often changes a share by 10 to 60% of itself, and typically moves a centre by 0.1 eV, or by 0.3 for an early metal's d and 0.7 for a metal's p."}, "notes": ["Our DFT code projects the states on free atoms' orbitals, made orthogonal by Löwdin's method, and our own script averages over energy, so counts and shares are approximate.", "A shell's centre is the mean energy of the middle 80% of its filled states, over all its element's atoms, and its marks are the means around their 10% and 90% points. Its count includes its share of the bonds, so a formally empty shell has one too.", "What a shell has below the lowest energy that is counted, as in the 2s bands of N, O and F, is left out, so its count can be short.", "Energies are from the valence-band top, and states are counted down to −12 eV. A shell may have gaps between its marks, so its centre is a mean and needn't be a level. Weight in a distant band can pull a mark far out, and the centre too.", "The shares of the highest filled and the lowest empty state are means over any states that are degenerate with them. Those within 0.3 eV can differ, since a flatter band nearby can outweigh that state.", "The empty d shell of Ca is projected on for the shares, and not for the counts.", "The d shell of Ca is wide enough to take in part of the neighbours' states, so its weight in the filled states can be too high.", "The remaining notes are on the crystal's structure and ground state.", "The gap in r²SCAN is typically 20 to 30% too narrow, by our tests."], "caution": "Some of these results are doubtful; see the notes after them.", "values": {"filled_shells": {"Nb 4d": {"electrons_per_atom": 3.2, "centre_eV": -2.65, "lower_mark_eV": -3.1, "upper_mark_eV": -1.8}, "N 2p": {"electrons_per_atom": 4.6, "centre_eV": -1.36, "lower_mark_eV": -2.9, "upper_mark_eV": -0.3}}, "shares_within_0.3_eV_of_the_valence_band_top_percent": {"N 2p": 82, "Ca 3d": 13, "Nb 4d": 1, "the rest": 4}, "shares_within_0.3_eV_of_the_conduction_band_bottom_percent": {"Ca 3d": 25, "N 2p": 8, "Nb 4d": 1, "the rest": 66}, "shares_of_the_highest_filled_state_percent": {"N 2p": 87, "Ca 3d": 9, "the rest": 3}, "shares_of_the_lowest_empty_state_percent": {"Ca 3d": 22, "N 2p": 5, "the rest": 72}}, "structure": {"cell": {"a": 6.134, "b": 16.93, "c": 6.881}, "sites": [["Ca", "4c", 0.0284, 0.25, 0], ["Ca", "4d", 0.1757, 0.081, 0.25], ["Ca", "4d", 0.4964, 0.2356, 0.25], ["Ca", "8e", 0.3113, 0.58, 0.0057], ["Nb", "4d", 0.2586, 0.4068, 0.25], ["N", "4d", 0.0417, 0.9431, 0.25], ["N", "4d", 0.1521, 0.6761, 0.25], ["N", "4d", 0.4629, 0.4935, 0.25], ["N", "8e", 0.3419, 0.157, 0.5218]], "relaxed_in": "r²SCAN", "starting_structure": "a guess, made by putting other elements into another crystal's structure, and relaxing or resizing it with learned potentials"}, "ground_state": {"method": "r²SCAN", "program": "our DFT code", "energy_above_hull_meV_per_atom": 0, "magnetic_order": "none"}, "notes_on_the_results": {"notes": ["The rest of the states lies in shells that aren't named, such as most elements' outer s, or in no orbital, as between the atoms. At the conduction-band bottom it is so large that the named shells are a poor description. Most metals' empty p shells aren't projected on, so their neighbours' counts and shares take in part of that weight."]}, "run_times": {"this_property": ["Our DFT code, r²SCAN single point with density of states, 2 runs (44 atoms, 48 k-points, 288-point k-mesh for the density of states): 1.9 to 2.6 min each on 16 vCPUs.", "Of these, the runs added for the analysis of the shells (methods run: r²SCAN) used 41 vCPU-minutes.", "Of these, the runs added for the analysis of the band edges (methods run: r²SCAN) used 31 vCPU-minutes.", "A calculation may also rest on runs that weren't added for it."]}}